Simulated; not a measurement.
{"material": "F-43m InAs(110) on I-42d CuGaSe₂(101)", "family": "junctions of semiconductors and insulators", "design": {"substrate": "CuGaSe2", "film": "InAs", "fit": 1}, "method": "One abrupt interface between two stoichiometric slabs in vacuum, at 0 K, with the film strained to the substrate. Indices are on the axes of each space group's standard setting. Each crystal was relaxed beforehand in r²SCAN+rVV10 in VASP. The learned potential PET-MAD ranked its faces and endings, and with D3 chose the arrangement, and but for magnetic metals and some other magnets set the film's thinning and inner displacements and each slab's far face, which DFT holds as they are. r²SCAN+rVV10 in our DFT code (PAW, 480 eV, dipole correction) relaxed up to 6 Å on each side of the interface, and the same atoms of each slab alone, for up to three pairs of endings. The values are those of the pair with the highest work of separation less the cost of its two cuts, which is the potential's less what the bare slabs gain in DFT. Band edges are those of the unstrained bulk crystals in HSE06, plus any spin–orbit shift from r²SCAN in VASP, lined up by the atoms' potentials in each slab's middle, and followed to the interface along any field there.", "check_against_measurements": {"summary": "The valence offsets were compared with published measurements on 103 pairs, whatever face was measured, and the conduction offsets on 40, many of them derived from measured gaps. They were 0.91 and 0.93 eV off (root mean square). Half of the valence offsets were within 0.38 eV, but 19 missed by over 1 eV, and the worst by 3.9 eV. Sorted afterwards, those with a face that is said to be made neutral by a partly filled plane, or with a warning of a field, did no better than predicting no change, and those with a gap of over 6 eV were about 1.2 eV off. The work and the dipole are unchecked. About a fifth of the library was added after this comparison: most of its magnets, ordered alloys and semimetals, every crystal of over 24 atoms, and those with Pr, Nd or a noble gas.", "properties": {"valence offset": {"bar": "missed, with a mean error in a change of 0.92 eV, against a bar of 0.35 and 1.76 for predicting no change", "least_change_taken_as_resolved": "0.95 eV"}, "conduction offset": {"bar": "missed, with a mean error in a change of 0.70 eV, against a bar of 0.35 and 1.42 for predicting no change", "least_change_taken_as_resolved": "0.95 eV"}}}, "known_limit": "Our DFT code often warns that a k-mesh, which is shifted off Γ, lacks the crystal's symmetry. For 107 bulk crystals with that warning, the HSE06 gaps were within 0.1 eV of VASP's. Its effect on the slabs is untested.", "warnings": ["Nothing tests how far the two crystals would react in time, or whether this interface could be grown. Other faces, endings or oxygen contents can give very different values."], "caution": "Some of these results are doubtful; see the notes after them.", "substrate": {"formula": "CuGaSe2", "space_group": "I-42d", "lattice_lengths_A": [5.594, 5.594, 11.04], "face": "(101)", "cells_in_the_ending": 1, "outer_planes_before_relaxing": "Cu, Se at 0.6 Å, Cu at 1.2 Å, Se at 1.9 Å", "on_the_relaxed_bare_face": "each element's outermost atom lies at a depth of 0.0 Å for Se, 0.6 Å for Cu and 2.1 Å for Ga", "hse06_gap_eV": 1.36, "r2scan_rvv10_gap_without_spin_orbit_coupling_eV": 0.59, "spin_orbit_coupling_included": true, "bare_ionisation_energy_eV": 5.54, "bare_electron_affinity_eV": 4.18}, "film": {"formula": "InAs", "space_group": "F-43m", "lattice_lengths_A": [6.088, 6.088, 6.088], "face": "(110)", "cells_in_the_ending": 1, "outer_planes_before_relaxing": "InAs, InAs at 2.2 Å", "on_the_relaxed_bare_face": "each element's outermost atom lies at a depth of 0.0 Å for As and 0.7 Å for In", "note": "The lattice lengths are the unstrained crystal's, and the bare levels the strained film's.", "hse06_gap_eV": 0.29, "r2scan_rvv10_gap_without_spin_orbit_coupling_eV": 0.12, "spin_orbit_coupling_included": true, "bare_ionisation_energy_eV": 5.13, "bare_electron_affinity_eV": 4.84}, "fit": "4 cells of InAs(110) on 3 of CuGaSe₂(101), with [1-1-1] along [1-3-1], in 103.9 Å² and 208 atoms; the film is strained by +1.7% and −2.5% in the plane and +0.0% along its normal", "values": {"valence_offset_eV": 0.25, "conduction_offset_eV": -0.82, "work_of_separation_J_per_m2": 0.7, "shortest_distance_across_A": 2.29, "interface_dipole_eV": -0.17, "alignment": "straddling (type I), with the lower conduction edge in InAs and the higher valence edge in InAs"}, "standard_errors": {"work_of_separation_J_per_m2": 0.01, "valence_offset_eV": 0.22, "conduction_offset_eV": 0.22, "interface_dipole_eV": 0.24, "shortest_distance_across_A": 0.07}, "definitions": {"valence_offset_eV": "The film's valence edge less the substrate's.", "conduction_offset_eV": "The film's conduction edge less the substrate's.", "work_of_separation_J_per_m2": "The energy to part the interface into two relaxed slabs, with the film still strained.", "shortest_distance_across_A": "The shortest distance between an atom of the substrate and one of the film.", "interface_dipole_eV": "How far joining raises the film's levels against the substrate's, from where a common vacuum level puts them.", "standard_errors": "Rough allowances for tied endings, a field in a slab, charge in r²SCAN's bands or a semimetal's gap on the k-mesh. They aren't statistical, and leave out the method's own error."}, "search": ["the learned potential PET-MAD, with D3's dispersion, relaxed 32 placings of 2 pairs of endings, and has a work of separation of 0.70 J/m² for this one", "CuGaSe₂ ends, before relaxing and in one cell of its face, in Cu, Se at 0.6 Å, Cu at 1.2 Å, Se at 1.9 Å", "InAs ends, before relaxing and in one cell of its face, in InAs, InAs at 2.2 Å"], "other_endings": ["in the same DFT with CuGaSe₂ ending in Se, Ga at 0.6 Å, Se at 1.3 Å, Ga at 1.9 Å, which ranks 0.01 J/m² behind: valence offset +0.09 eV, conduction offset −0.98 eV, dipole −0.43 eV and work of separation 0.69 J/m², with a bare ionisation energy of 5.65 eV for CuGaSe₂ and As–Ga nearest across (its joined cell's furthest atom, of In, moved 0.52 Å; less sure, for charge in r²SCAN's own bands)", "another pair of endings ties with the first, in this ranking or in the potential's alone, so its values could have come first"], "bonding": "shortest distance across 2.29 Å (As–Cu, the film's atom first); contacts within 1.17 times their covalent radii and 0.7 Å of both atoms' shortest: As–Cu 4.8 per nm² at 2.29–2.51 Å, In–Se 1.9 per nm² at 2.66–2.71 Å, In–Cu 1.0 per nm² at 3.15 Å", "structure": {"cell_A": [[8.391, 6.188, 0.0], [-8.391, 6.188, 0.0], [0.0, 0.0, 60.48]], "symbols": "Se Ga Se Ga Se Cu Se Cu Se Ga Se Ga Se Cu Se Cu Se Ga Se Ga Se Cu Se Cu Se Ga Se Ga Se Cu Se Cu Se Ga Se Ga Se Cu Se Cu Se Ga Se Ga Se Cu Se Cu Se Ga Se Ga Se Cu Se Cu Se Ga Se Ga Se Cu Se Cu Se Ga Se Ga Se Cu Se Cu Se Ga Se Ga Se Cu Se Cu Se Ga Se Ga Se Cu Se Cu Se Ga Se Ga Se Cu Se Cu Se Ga Se Ga Se Cu Se Cu Se Ga Se Ga Se Cu Se Cu Se Ga Se Ga Se Cu Se Cu In As In As In As In As In As In As In As In As In As In As In As In As In As In As In As In As In As In As In As In As In As In As In As In As In As In As In As In As In As In As In As In As In As In As In As In As In As In As In As In As In As In As In As In As", "substrate_atoms": 120, "positions_from_the_learned_potential_A": [[-6.98, 5.31, 6.52], [-0.39, 7.03, 7.71], [-1.48, 9.1, 7.53], [-0.01, 10.85, 8.3], [1.48, 6.61, 9.08], [2.91, 8.52, 9.52], [1.4, 10.29, 10.22], [-5.63, 5.98, 10.83], [-1.4, 7.85, 11.45], [-0.0, 9.72, 12.09], [-4.22, 5.39, 12.72], [2.8, 7.25, 13.34], [1.4, 9.13, 13.98], [-5.59, 4.79, 14.59], [-1.38, 6.65, 15.21], [-0.0, 8.52, 15.84], [-4.2, 4.18, 16.44], [-0.0, 12.24, 17.08], [1.38, 7.92, 17.71], [2.8, 9.78, 18.33], [-6.99, 5.47, 18.97], [-0.0, 7.32, 19.58], [-1.38, 9.18, 20.2], [-0.0, 11.05, 20.83], [1.4, 6.71, 21.43], [2.8, 8.58, 22.07], [1.38, 10.45, 22.7], [-5.59, 6.12, 23.32], [-1.4, 7.99, 23.96], [-0.0, 9.85, 24.57], [-4.17, 5.52, 25.19], [2.86, 7.34, 25.87], [1.39, 9.17, 26.39], [-5.62, 4.87, 27.02], [-1.45, 6.7, 27.81], [0.03, 8.57, 28.32], [-4.36, 4.27, 28.98], [-2.93, 6.09, 29.64], [1.15, 8.09, 30.39], [1.99, 10.32, 30.33], [4.21, 5.31, 6.52], [-5.99, 7.03, 7.71], [1.31, 2.91, 7.53], [2.79, 4.66, 8.3], [-4.11, 6.61, 9.08], [-2.68, 8.52, 9.52], [4.2, 4.11, 10.22], [5.56, 5.98, 10.83], [1.39, 1.67, 11.45], [2.8, 3.53, 12.09], [6.97, 5.39, 12.72], [-2.8, 7.25, 13.34], [-4.2, 9.13, 13.98], [5.59, 4.79, 14.59], [-6.97, 6.65, 15.21], [2.8, 2.33, 15.84], [-1.4, 10.37, 16.44], [2.8, 6.06, 17.08], [-4.22, 7.92, 17.71], [-2.8, 9.78, 18.33], [4.2, 5.47, 18.97], [-5.59, 7.32, 19.58], [1.42, 2.99, 20.2], [2.8, 4.86, 20.83], [-4.2, 6.71, 21.43], [-2.8, 8.58, 22.07], [4.17, 4.26, 22.7], [5.59, 6.12, 23.32], [1.4, 1.81, 23.96], [2.8, 3.66, 24.57], [7.01, 5.52, 25.19], [-2.71, 7.32, 25.87], [-4.12, 9.22, 26.35], [5.63, 4.89, 27.07], [-6.99, 6.76, 27.67], [2.85, 2.44, 28.21], [-1.28, 10.54, 28.9], [-8.1, 6.07, 29.71], [-4.24, 8.08, 30.13], [-2.98, 9.99, 30.41], [-1.38, 5.31, 6.52], [5.2, 7.03, 7.71], [4.11, 9.1, 7.53], [-2.81, 4.66, 8.3], [7.08, 6.61, 9.08], [0.11, 2.34, 9.52], [-1.4, 4.11, 10.22], [-0.03, 5.98, 10.83], [4.19, 7.85, 11.45], [-2.8, 3.53, 12.09], [1.38, 5.39, 12.72], [-0.0, 1.06, 13.34], [-1.4, 2.94, 13.98], [-0.0, 4.79, 14.59], [4.22, 6.65, 15.21], [-2.8, 2.33, 15.84], [1.4, 4.18, 16.44], [-2.8, 6.06, 17.08], [-1.42, 1.73, 17.71], [-0.0, 3.59, 18.33], [-1.4, 5.47, 18.97], [5.59, 7.32, 19.58], [4.22, 9.18, 20.2], [-2.8, 4.86, 20.83], [6.99, 6.71, 21.43], [-0.0, 2.4, 22.07], [-1.42, 4.26, 22.7], [-0.0, 6.12, 23.32], [4.2, 7.99, 23.96], [-2.8, 3.66, 24.57], [1.42, 5.52, 25.19], [-0.01, 1.2, 25.83], [-1.44, 3.04, 26.44], [-0.03, 4.9, 27.02], [4.26, 6.79, 27.75], [-2.77, 2.49, 28.41], [1.54, 4.41, 28.76], [2.48, 6.56, 29.26], [-1.12, 1.96, 30.1], [0.21, 3.79, 30.59], [-5.22, 6.55, 53.21], [1.07, 11.41, 53.96], [1.08, 10.09, 51.66], [3.18, 8.52, 51.52], [-5.22, 6.97, 49.38], [1.07, 11.57, 49.44], [1.07, 10.08, 47.26], [3.17, 8.51, 47.26], [-1.03, 6.99, 45.11], [-7.32, 5.42, 45.11], [1.07, 10.08, 42.96], [-1.03, 8.51, 42.96], [-5.23, 6.99, 40.81], [-7.32, 5.42, 40.81], [1.07, 10.08, 38.66], [3.17, 8.51, 38.66], [-5.2, 6.92, 36.57], [1.08, 11.56, 36.45], [1.1, 10.17, 34.19], [3.16, 8.53, 34.23], [-5.11, 6.92, 32.43], [-7.28, 5.55, 32.0], [-1.03, 6.55, 53.21], [-3.12, 5.22, 53.96], [-3.12, 3.9, 51.66], [-1.02, 2.33, 51.52], [-1.03, 6.97, 49.38], [-3.12, 5.38, 49.44], [-3.13, 3.89, 47.26], [-1.03, 2.32, 47.26], [3.17, 6.99, 45.11], [-3.13, 5.42, 45.11], [-3.13, 3.89, 42.96], [3.17, 8.51, 42.96], [-1.03, 6.99, 40.81], [-3.13, 5.42, 40.81], [-3.13, 3.89, 38.66], [-1.03, 2.32, 38.66], [-1.04, 7.01, 36.51], [-3.1, 5.37, 36.45], [-3.09, 3.9, 34.22], [-1.06, 2.27, 34.47], [-0.99, 6.75, 32.63], [-3.06, 5.36, 32.01], [7.36, 6.55, 53.21], [5.27, 5.22, 53.96], [5.27, 3.9, 51.66], [-1.02, 8.52, 51.52], [-1.03, 0.78, 49.38], [5.27, 5.38, 49.44], [5.26, 3.89, 47.26], [-1.03, 8.51, 47.26], [-5.23, 6.99, 45.11], [5.26, 5.42, 45.11], [5.26, 3.89, 42.96], [-5.23, 8.51, 42.96], [-1.03, 0.8, 40.81], [5.26, 5.42, 40.81], [5.26, 3.89, 38.66], [-1.03, 8.51, 38.66], [7.36, 6.92, 36.58], [5.23, 5.43, 36.53], [5.21, 3.94, 34.38], [-1.01, 8.64, 34.38], [7.21, 6.87, 32.43], [5.2, 5.29, 32.14], [3.17, 6.55, 53.21], [1.07, 5.22, 53.96], [1.08, 3.9, 51.66], [-5.22, 8.52, 51.52], [3.17, 6.97, 49.38], [1.07, 5.38, 49.44], [1.07, 3.89, 47.26], [-5.23, 8.51, 47.26], [-1.03, 0.8, 45.11], [1.07, 5.42, 45.11], [1.07, 3.89, 42.96], [-1.03, 2.32, 42.96], [3.17, 6.99, 40.81], [1.07, 5.42, 40.81], [1.07, 3.89, 38.66], [-5.23, 8.51, 38.66], [3.16, 7.05, 36.47], [1.07, 5.47, 36.56], [1.06, 3.79, 34.57], [-5.2, 8.5, 34.48], [3.01, 6.63, 32.43], [0.94, 5.08, 32.35]], "relaxed_positions_A": [[-6.98, 5.31, 6.52], [-0.39, 7.03, 7.71], [-1.48, 9.1, 7.53], [-0.01, 10.85, 8.3], [1.48, 6.61, 9.08], [2.91, 8.52, 9.52], [1.4, 10.29, 10.22], [-5.63, 5.98, 10.83], [-1.4, 7.85, 11.45], [0.0, 9.72, 12.09], [-4.22, 5.39, 12.72], [2.8, 7.25, 13.34], [1.4, 9.13, 13.98], [-5.59, 4.79, 14.59], [-1.38, 6.65, 15.21], [0.0, 8.52, 15.84], [-4.2, 4.18, 16.44], [0.0, 12.24, 17.08], [1.38, 7.92, 17.71], [2.8, 9.78, 18.33], [-6.99, 5.47, 18.97], [0.0, 7.32, 19.58], [-1.38, 9.18, 20.2], [0.0, 11.05, 20.83], [1.4, 6.71, 21.43], [2.8, 8.58, 22.07], [1.38, 10.45, 22.7], [-5.59, 6.12, 23.32], [-1.4, 7.99, 23.96], [0.0, 9.85, 24.57], [-4.17, 5.52, 25.19], [2.86, 7.34, 25.87], [1.39, 9.17, 26.38], [-5.61, 4.86, 27.01], [-1.46, 6.7, 27.8], [0.03, 8.57, 28.3], [-4.37, 4.26, 28.99], [-2.92, 6.09, 29.62], [1.14, 8.07, 30.4], [1.97, 10.3, 30.34], [4.21, 5.31, 6.52], [-5.99, 7.03, 7.71], [1.31, 2.91, 7.53], [2.79, 4.66, 8.3], [-4.11, 6.61, 9.08], [-2.68, 8.52, 9.52], [4.2, 4.11, 10.22], [5.56, 5.98, 10.83], [1.39, 1.67, 11.45], [2.8, 3.53, 12.09], [6.97, 5.39, 12.72], [-2.8, 7.25, 13.34], [-4.2, 9.13, 13.98], [5.59, 4.79, 14.59], [-6.97, 6.65, 15.21], [2.8, 2.33, 15.84], [-1.4, 10.37, 16.44], [2.8, 6.06, 17.08], [-4.22, 7.92, 17.71], [-2.8, 9.78, 18.33], [4.2, 5.47, 18.97], [-5.59, 7.32, 19.58], [1.42, 2.99, 20.2], [2.8, 4.86, 20.83], [-4.2, 6.71, 21.43], [-2.8, 8.58, 22.07], [4.17, 4.26, 22.7], [5.59, 6.12, 23.32], [1.4, 1.81, 23.96], [2.8, 3.66, 24.57], [7.01, 5.52, 25.19], [-2.73, 7.33, 25.86], [-4.13, 9.22, 26.35], [5.62, 4.89, 27.07], [-6.99, 6.75, 27.67], [2.85, 2.43, 28.21], [-1.29, 10.53, 28.9], [-8.11, 6.04, 29.69], [-4.23, 8.08, 30.12], [-2.99, 10.0, 30.42], [-1.38, 5.31, 6.52], [5.2, 7.03, 7.71], [4.11, 9.1, 7.53], [-2.81, 4.66, 8.3], [7.08, 6.61, 9.08], [0.11, 2.34, 9.52], [-1.4, 4.11, 10.22], [-0.03, 5.98, 10.83], [4.19, 7.85, 11.45], [-2.8, 3.53, 12.09], [1.38, 5.39, 12.72], [0.0, 1.06, 13.34], [-1.4, 2.94, 13.98], [0.0, 4.79, 14.59], [4.22, 6.65, 15.21], [-2.8, 2.33, 15.84], [1.4, 4.18, 16.44], [-2.8, 6.06, 17.08], [-1.42, 1.73, 17.71], [0.0, 3.59, 18.33], [-1.4, 5.47, 18.97], [5.59, 7.32, 19.58], [4.22, 9.18, 20.2], [-2.8, 4.86, 20.83], [6.99, 6.71, 21.43], [0.0, 2.4, 22.07], [-1.42, 4.26, 22.7], [0.0, 6.12, 23.32], [4.2, 7.99, 23.96], [-2.8, 3.66, 24.57], [1.42, 5.52, 25.19], [-0.0, 1.2, 25.83], [-1.43, 3.04, 26.43], [-0.03, 4.9, 27.02], [4.26, 6.8, 27.75], [-2.76, 2.49, 28.41], [1.54, 4.4, 28.76], [2.5, 6.53, 29.29], [-1.11, 1.94, 30.1], [0.21, 3.78, 30.6], [-5.22, 6.56, 53.23], [1.08, 11.42, 53.98], [1.08, 10.11, 51.67], [3.18, 8.53, 51.54], [-5.22, 6.98, 49.4], [1.08, 11.58, 49.46], [1.07, 10.1, 47.28], [3.17, 8.52, 47.28], [-1.03, 7.0, 45.13], [-7.32, 5.43, 45.13], [1.07, 10.1, 42.98], [-1.03, 8.52, 42.98], [-5.22, 7.0, 40.83], [-7.32, 5.43, 40.83], [1.07, 10.1, 38.67], [3.17, 8.52, 38.67], [-5.2, 6.93, 36.58], [1.09, 11.56, 36.46], [1.1, 10.18, 34.17], [3.16, 8.54, 34.24], [-5.11, 6.94, 32.42], [-7.28, 5.57, 31.99], [-1.02, 6.56, 53.23], [-3.12, 5.24, 53.98], [-3.11, 3.92, 51.67], [-1.02, 2.34, 51.54], [-1.02, 6.98, 49.4], [-3.12, 5.4, 49.46], [-3.12, 3.91, 47.28], [-1.03, 2.33, 47.28], [3.17, 7.0, 45.13], [-3.12, 5.43, 45.13], [-3.12, 3.91, 42.98], [3.17, 8.52, 42.98], [-1.03, 7.0, 40.83], [-3.12, 5.43, 40.83], [-3.12, 3.91, 38.67], [-1.03, 2.33, 38.67], [-1.05, 7.02, 36.51], [-3.1, 5.37, 36.47], [-3.08, 3.92, 34.23], [-1.06, 2.29, 34.49], [-0.98, 6.75, 32.59], [-3.06, 5.35, 32.01], [7.37, 6.56, 53.23], [5.27, 5.24, 53.98], [5.28, 3.92, 51.67], [-1.02, 8.53, 51.54], [-1.02, 0.79, 49.4], [5.27, 5.4, 49.46], [5.27, 3.91, 47.28], [-1.03, 8.52, 47.28], [-5.22, 7.0, 45.13], [5.27, 5.43, 45.13], [5.27, 3.91, 42.98], [-5.22, 8.52, 42.98], [-1.03, 0.81, 40.83], [5.27, 5.43, 40.83], [5.27, 3.91, 38.67], [-1.03, 8.52, 38.67], [7.37, 6.93, 36.59], [5.23, 5.44, 36.55], [5.22, 3.95, 34.39], [-1.01, 8.63, 34.38], [7.22, 6.88, 32.45], [5.2, 5.3, 32.15], [3.17, 6.56, 53.23], [1.08, 5.24, 53.98], [1.08, 3.92, 51.67], [-5.21, 8.53, 51.54], [3.17, 6.98, 49.4], [1.08, 5.4, 49.46], [1.07, 3.91, 47.28], [-5.22, 8.52, 47.28], [-1.03, 0.81, 45.13], [1.07, 5.43, 45.13], [1.07, 3.91, 42.98], [-1.03, 2.33, 42.98], [3.17, 7.0, 40.83], [1.07, 5.43, 40.83], [1.07, 3.91, 38.67], [-5.22, 8.52, 38.67], [3.17, 7.07, 36.48], [1.08, 5.48, 36.58], [1.06, 3.8, 34.58], [-5.2, 8.51, 34.5], [3.0, 6.64, 32.41], [0.95, 5.06, 32.35]], "largest_force_eV_per_A": 0.026}, "notes_on_the_results": {"warnings": ["r²SCAN all but closes InAs's gap, so its edges are less sure.", "In r²SCAN's narrower gaps the two crystals' bands overlap, so charge that passes between them may make the offsets too small."]}, "run_times": ["structure search with the learned potential PET-MAD and D3 (208 atoms): 410 s on 16 vCPUs (AMD EPYC).", "r²SCAN+rVV10 potentials and edges of a bulk crystal in our DFT code, 2 runs (2 to 8 atoms): 4 to 7 s each on 16 vCPUs (AMD EPYC).", "HSE06 band edges of a bulk crystal in our DFT code, 2 runs (2 to 8 atoms): 6 to 14 s each on 16 vCPUs (AMD EPYC).", "r²SCAN+rVV10 relaxation of a slab in our DFT code, 5 runs (88 to 208 atoms): 51 to 885 s each on 16 vCPUs (AMD EPYC).", "r²SCAN+rVV10 single point of a slab in our DFT code, 5 runs (88 to 208 atoms): 47 to 750 s each on 16 vCPUs (AMD EPYC, Intel Xeon)."]}